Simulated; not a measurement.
{"series": "Pb at the grain boundaries of Au (fcc)", "what_changes": "the boundary", "about": "These values are gathered from the members' own records, and the series may have further members that aren't given here. A pair of members is compared in the methods that have both. The methods disagree on it if two put it in opposite orders, each by more than any stated margin, and it's otherwise too close to tell if one is within that margin. Signs are counted likewise. A percentage is null where the mean size is within the margin. Agreement between methods doesn't show that they're right.", "quantities": [{"quantity": "segregation energy, in eV: the guest's lowest form at the boundary less its lowest in the bulk, so negative where it's bound", "methods_and_checks": ["r²SCAN relaxations, from a learned potential's search, with the other methods as single points on those structures, scaled to their own lattices. They're at 0 K, with one guest in a small periodic cell. In our tests on 14 cases in metals, twice the area moved the lowest segregation energy by 0.04 eV on average (6% of the mean size, and at most 0.20 eV), and the change in the work of separation by 0.05 eV on average (5% of the mean size, and at most 0.39 eV). Harder searches on other potentials found a form over 0.05 eV lower, in the bulk or at the boundary, in none of 40 random cases, and on the faces in 1 of 40. This sort missed its lab check, of segregation energies in metals. Differences between guests' enthalpies in one metal were off by 0.43 eV, or 139% of their measured size. The median of three of our higher-energy boundaries stood for a polycrystal. Ours is the lowest site's energy at 0 K, while a measurement is made hot, and averages over many sites."], "members": [{"member": "Σ9 (221)[1-10] symmetric tilt boundary", "r²SCAN": -0.53, "PBEsol": -0.61, "RPBE": -0.45}, {"member": "Σ7 (321)[-111] symmetric tilt boundary", "r²SCAN": -0.63, "PBEsol": -0.68, "RPBE": -0.55}, {"member": "Σ5 (310)[001] symmetric tilt boundary", "r²SCAN": -0.95, "PBEsol": -1.03, "RPBE": -0.85}], "agreement": {"margin": 0.05, "all methods": {"on_each_member's_sign": {"agree": 3, "disagree": 0}, "on_each_pair's_order": {"agree": 3, "disagree": 0}}, "PBEsol against r²SCAN": {"on_each_member's_sign": {"agree": 3, "disagree": 0}, "on_each_pair's_order": {"agree": 3, "disagree": 0}, "mean_difference": -0.07, "mean_absolute_difference_as_percent_of_the_mean_size": 10.0, "mean_absolute_difference_in_changes_between_members_as_percent_of_their_mean_size": 7.1}, "RPBE against r²SCAN": {"on_each_member's_sign": {"agree": 3, "disagree": 0}, "on_each_pair's_order": {"agree": 3, "disagree": 0}, "mean_difference": 0.0867, "mean_absolute_difference_as_percent_of_the_mean_size": 12.3, "mean_absolute_difference_in_changes_between_members_as_percent_of_their_mean_size": 4.8}}}, {"quantity": "change in the ideal work of separation, in eV for each guest, when the boundary is parted into two free faces, with the guest in its lowest form on or just under either face", "methods_and_checks": ["r²SCAN relaxations, from a learned potential's search, with the other methods as single points on those structures, scaled to their own lattices. They're at 0 K, with one guest in a small periodic cell. In our tests on 14 cases in metals, twice the area moved the lowest segregation energy by 0.04 eV on average (6% of the mean size, and at most 0.20 eV), and the change in the work of separation by 0.05 eV on average (5% of the mean size, and at most 0.39 eV). Harder searches on other potentials found a form over 0.05 eV lower, in the bulk or at the boundary, in none of 40 random cases, and on the faces in 1 of 40. This sort passed its lab check, of the sign of a guest's effect on cohesion in metals. Most of those measurements are loose, and the size of the change is unchecked."], "members": [{"member": "Σ9 (221)[1-10] symmetric tilt boundary", "r²SCAN": -0.96, "PBEsol": -0.97, "RPBE": -0.72}, {"member": "Σ7 (321)[-111] symmetric tilt boundary", "r²SCAN": -1.0, "PBEsol": -1.04, "RPBE": -0.72}, {"member": "Σ5 (310)[001] symmetric tilt boundary", "r²SCAN": -0.63, "PBEsol": -0.66, "RPBE": -0.37}], "agreement": {"margin": 0.05, "all methods": {"on_each_member's_sign": {"agree": 3, "disagree": 0}, "on_each_pair's_order": {"agree": 2, "disagree": 0, "too_close_to_tell": 1}}, "PBEsol against r²SCAN": {"on_each_member's_sign": {"agree": 3, "disagree": 0}, "on_each_pair's_order": {"agree": 2, "disagree": 0, "too_close_to_tell": 1}, "mean_difference": -0.0267, "mean_absolute_difference_as_percent_of_the_mean_size": 3.1, "mean_absolute_difference_in_changes_between_members_as_percent_of_their_mean_size": 8.1}, "RPBE against r²SCAN": {"on_each_member's_sign": {"agree": 3, "disagree": 0}, "on_each_pair's_order": {"agree": 2, "disagree": 0, "too_close_to_tell": 1}, "mean_difference": 0.26, "mean_absolute_difference_as_percent_of_the_mean_size": 30.1, "mean_absolute_difference_in_changes_between_members_as_percent_of_their_mean_size": 10.8}}}]}